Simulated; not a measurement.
{"formula": "Ti6InAl5", "space_group": "Immm", "property": "orbital make-up of the electronic states", "method": {"name": "r²SCAN, with Löwdin's projections of the states", "program": "our DFT code", "known_error": "In our tests on 61 crystals, our DFT code and VASP agreed within 0.05 eV on a centre and 1 point on a share nine times in ten, but another choice of orbitals often changes a share by 10 to 60% of itself, and typically moves a centre by 0.1 eV, or by 0.3 for an early metal's d and 0.7 for a metal's p."}, "notes": ["Our DFT code projects the states on free atoms' orbitals, made orthogonal by Löwdin's method, and our own script averages over energy, so counts and shares are approximate.", "A shell's centre is the mean energy of the middle 80% of its filled states, over all its element's atoms, and its marks are the means around their 10% and 90% points. Its count includes its share of the bonds, so a formally empty shell has one too.", "Energies are from the Fermi level, and states are counted down to −17 eV. A shell may have gaps between its marks, so its centre is a mean and needn't be a level. Weight in a distant band can pull a mark far out, and the centre too.", "Densities of states are of both spins, and are converged to about 5%, except beside narrow peaks and in dips. Those at the Fermi level are averaged over about 0.1 eV, so beside a steep edge they take in its tail.", "The rest of the states lies in shells that aren't named, such as most elements' outer s, or in no orbital, as between the atoms. Most metals' empty p shells aren't projected on, so their neighbours' counts and shares take in part of that weight.", "These states are calculated without spin–orbit coupling, which would split In 5p."], "caution": "The crystal's structure or ground state is in some doubt; see the notes after the results.", "structure": {"cell": {"a": 4.01, "b": 8.248, "c": 12.012}, "sites": [["Ti", "4g", 0, 0.2634, 0], ["Ti", "8l", 0, 0.241, 0.3316], ["In", "2b", 0, 0.5, 0.5], ["Al", "2c", 0.5, 0.5, 0], ["Al", "4i", 0, 0, 0.1686], ["Al", "4j", 0.5, 0, 0.3305]], "relaxed_in": "r²SCAN", "starting_structure": "a guess, made by putting other elements into another crystal's structure, and relaxing or resizing it with learned potentials"}, "values": {"filled_shells": {"Ti 3d": {"electrons_per_atom": 3.0, "centre_eV": -1.32, "lower_mark_eV": -3.8, "upper_mark_eV": -0.2}, "In 5s": {"electrons_per_atom": 1.1, "centre_eV": -6.45, "lower_mark_eV": -8.9, "upper_mark_eV": -2.9}, "In 5p": {"electrons_per_atom": 2.5, "centre_eV": -3.11, "lower_mark_eV": -6.8, "upper_mark_eV": -0.9}, "Al 3p": {"electrons_per_atom": 2.4, "centre_eV": -2.99, "lower_mark_eV": -6.7, "upper_mark_eV": -1.0}}, "states_at_the_fermi_level_per_eV_per_atom": 0.71, "mean_states_per_eV_per_atom_in_ranges_from_the_fermi_level": {"−1.5 to 0 eV": 0.76, "−0.3 to 0 eV": 0.85, "0 to 0.3 eV": 0.57, "0 to 1.5 eV": 0.69}, "shares_at_the_fermi_level_percent": {"Ti 3d": 81, "Al 3p": 9, "In 5p": 2, "the rest": 8}, "states_at_the_fermi_level_per_eV_per_atom_of_its_element": {"Ti 3d": 1.15, "In 5s": 0.007, "In 5p": 0.18, "Al 3p": 0.16}}, "ground_state": {"method": "r²SCAN", "program": "our DFT code", "energy_above_hull_meV_per_atom": 5, "magnetic_order": "antiferromagnetic", "kind_of_order_is_decided_in_this_method": false}, "notes_on_the_results": {"notes": ["Within 1.5 eV of the Fermi level the density of states, per eV and atom and averaged over about 0.1 eV, is highest (1.05) at the upper end of that range. Within 1.5 eV of the Fermi level it is lowest (0.50) at −1.15 eV.", "The remaining notes are on the crystal's structure and ground state.", "The magnetic order is undecided, since the lowest states are too close to rank with confidence. Only some starts reach its moments, and DFT often gives such a metal moments that the real one lacks, so this one's may not be real."]}, "run_times": {"this_property": ["Our DFT code, r²SCAN single point with density of states (12 atoms, 10×10×10 k-mesh, 18×18×18 k-mesh for the density of states, spin-polarised): 5.7 min on 16 vCPUs (AMD EPYC)."]}}